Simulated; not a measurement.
{"series": "Ordered monolayers: R = biphenyl-4-yl; bare wurtzite ZnO(10-10); 3.98 molecules per nm²", "what_changes": "the head", "about": "These values are gathered from the members' own records, and the series may have further members that aren't given here. A pair of members is compared in the methods that have both. The methods disagree on it if two put it in opposite orders, each by more than any stated margin, and it's otherwise too close to tell if one is within that margin. Signs are counted likewise. A percentage is null where the mean size is within the margin. Agreement between methods doesn't show that they're right.", "quantities": [{"quantity": "the energy of the equation, per molecule, in eV", "methods_and_checks": ["Plane-wave PAW DFT in VASP 6.6.1, at 0 K with no vibrations. rev-vdW-DF2 relaxed the structures, and r²SCAN+rVV10, optB88-vdW and BEEF-vdW are single points on those. These calculations missed our marks against measured monolayers, as their changes of work function are off by 69 to 87%, mostly too negative, and their energies are unchecked. A second, harder search of 55 random layers found a packing over 0.1 eV lower for 3 of them, by up to 0.3 eV (16%). It moved their changes of work function, which depend strongly on the packing, by about 0.14 eV (12%) on average, and by up to 1.6 eV."], "members": [{"member": "R–COOH → RCOO* + H*", "rev-vdW-DF2": -2.7, "r²SCAN+rVV10": -2.99, "optB88-vdW": -3.12, "BEEF-vdW": -2.31}, {"member": "R–PO(OH)₂ → RPO₃H* + H*", "note": "Protons moved as it relaxed. In each cell the molecules have given 3 to the face, where by the equation they give 2. The values are of the relaxed structure.", "rev-vdW-DF2": -3.55, "r²SCAN+rVV10": -3.87, "optB88-vdW": -3.97, "BEEF-vdW": -3.09}, {"member": "R–SH → RS* + H*", "rev-vdW-DF2": -2.53, "r²SCAN+rVV10": -2.73, "optB88-vdW": -2.86, "BEEF-vdW": -2.16}], "agreement": {"margin": 0.1, "all methods": {"on_each_member's_sign": {"agree": 3, "disagree": 0}, "on_each_pair's_order": {"agree": 3, "disagree": 0}}, "r²SCAN+rVV10 against rev-vdW-DF2": {"on_each_member's_sign": {"agree": 3, "disagree": 0}, "on_each_pair's_order": {"agree": 3, "disagree": 0}, "mean_difference": -0.27, "mean_absolute_difference_as_percent_of_the_mean_size": 9.2, "mean_absolute_difference_in_changes_between_members_as_percent_of_their_mean_size": 11.8}, "optB88-vdW against rev-vdW-DF2": {"on_each_member's_sign": {"agree": 3, "disagree": 0}, "on_each_pair's_order": {"agree": 3, "disagree": 0}, "mean_difference": -0.39, "mean_absolute_difference_as_percent_of_the_mean_size": 13.3, "mean_absolute_difference_in_changes_between_members_as_percent_of_their_mean_size": 8.8}, "BEEF-vdW against rev-vdW-DF2": {"on_each_member's_sign": {"agree": 3, "disagree": 0}, "on_each_pair's_order": {"agree": 3, "disagree": 0}, "mean_difference": 0.407, "mean_absolute_difference_as_percent_of_the_mean_size": 13.9, "mean_absolute_difference_in_changes_between_members_as_percent_of_their_mean_size": 8.8}}}, {"quantity": "the change of work function, in eV", "methods_and_checks": ["Plane-wave PAW DFT in VASP 6.6.1, at 0 K with no vibrations. rev-vdW-DF2 relaxed the structures, and r²SCAN+rVV10, optB88-vdW and BEEF-vdW are single points on those. These calculations missed our marks against measured monolayers, as their changes of work function are off by 69 to 87%, mostly too negative, and their energies are unchecked. A second, harder search of 55 random layers found a packing over 0.1 eV lower for 3 of them, by up to 0.3 eV (16%). It moved their changes of work function, which depend strongly on the packing, by about 0.14 eV (12%) on average, and by up to 1.6 eV."], "members": [{"member": "R–COOH → RCOO* + H*", "rev-vdW-DF2": -1.28, "r²SCAN+rVV10": -1.24, "optB88-vdW": -1.29, "BEEF-vdW": -1.17}, {"member": "R–PO(OH)₂ → RPO₃H* + H*", "note": "Protons moved as it relaxed. In each cell the molecules have given 3 to the face, where by the equation they give 2. The values are of the relaxed structure.", "rev-vdW-DF2": -0.57, "r²SCAN+rVV10": -0.47, "optB88-vdW": -0.56, "BEEF-vdW": -0.41}, {"member": "R–SH → RS* + H*", "rev-vdW-DF2": -0.53, "r²SCAN+rVV10": -0.45, "optB88-vdW": -0.52, "BEEF-vdW": -0.39}], "agreement": {"margin": 0.3, "all methods": {"on_each_member's_sign": {"agree": 3, "disagree": 0}, "on_each_pair's_order": {"agree": 2, "disagree": 0, "too_close_to_tell": 1}}, "r²SCAN+rVV10 against rev-vdW-DF2": {"on_each_member's_sign": {"agree": 3, "disagree": 0}, "on_each_pair's_order": {"agree": 2, "disagree": 0, "too_close_to_tell": 1}, "mean_difference": 0.0733, "mean_absolute_difference_as_percent_of_the_mean_size": 9.2, "mean_absolute_difference_in_changes_between_members_as_percent_of_their_mean_size": 8.0}, "optB88-vdW against rev-vdW-DF2": {"on_each_member's_sign": {"agree": 3, "disagree": 0}, "on_each_pair's_order": {"agree": 2, "disagree": 0, "too_close_to_tell": 1}, "mean_difference": 0.00333, "mean_absolute_difference_as_percent_of_the_mean_size": 1.3, "mean_absolute_difference_in_changes_between_members_as_percent_of_their_mean_size": 2.7}, "BEEF-vdW against rev-vdW-DF2": {"on_each_member's_sign": {"agree": 3, "disagree": 0}, "on_each_pair's_order": {"agree": 2, "disagree": 0, "too_close_to_tell": 1}, "mean_difference": 0.137, "mean_absolute_difference_as_percent_of_the_mean_size": 17.2, "mean_absolute_difference_in_changes_between_members_as_percent_of_their_mean_size": 6.7}}}]}